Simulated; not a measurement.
{"series": "Thermal ALD on MnP-type RhSi(011) with SiH4", "what_changes": "the metal's precursor", "about": "These values are gathered from the members' own records, and the series may have further members that aren't given here. A pair of members is compared in the methods that have both. The methods disagree on it if two put it in opposite orders, each by more than any stated margin, and it's otherwise too close to tell if one is within that margin. Signs are counted likewise. A percentage is null where the mean size is within the margin. Agreement between methods doesn't show that they're right.", "quantities": [{"quantity": "the lowest temperature at which the film grows, limited or not, in K"}, {"quantity": "the lowest temperature at which the precursor by itself goes on depositing its metal, or a carbide, nitride, oxide or phosphide of it, in K", "methods_and_checks": ["Our own mean-field simulations of thermal ALD on one face of the film, every 25 °C from 50 to 650 °C, with rate constants from plane-wave DFT: rev-vdW-DF2's structures and vibrations, and each functional's single points. The model has only the film's own surface and buries free carbon only where a quantity says so, so it can miss the decomposition that ends a real window. It assumes that by-products never return, so that an uphill cycle can run, that a dose of Si or B limits itself, and that just one layer of a compound film can react in a cycle, and mixes freely. It also assumes that H and a co-reactant's own species don't crowd the precursor's, though in DFT's layers they do. Many windows rest on that, so a note gives rev-vdW-DF2's value with shared crowding where it differs. Each cycle has its own list of steps, whose choice can change a carbon-bearing precursor's growth hundreds of times, and decide whether there is any. A full layer can jam, since a step's products need their whole size in it, which can give a false lack of growth. Growth counts as the film's where it's near its composition, the precursor doesn't go on depositing with its residues, and no one foreign solid stays favoured, with over one atom a nm² of its foreign elements on the face, through all the doses (in unlimited growth, the precursor's) of the last cycle, or of most of the last ones where they swing. One usually is after some dose, so a real film may be impure. Growth doesn't count as self-limited where a longer dose of the precursor, or of a co-reactant with Al or Zn, was found to raise the deposit steeply, to several layers. All four functionals put every checked deposition from a halide, a carbonyl or RuO4 too far uphill, by about half of its enthalpy's mean size, so a lack of growth, or etching, may be false even where they agree. This model missed our pass mark against published processes (70% of each outcome right, and temperatures within 50 K, better than guessing their median and 75% in order). So did an earlier version, whose cases guided its changes. It ran at its own doses, on flat faces, and is fitted to no case, but wasn't built blind to any. Growth counted, self-limited or not, at any temperature that the paper tried, unless one foreign solid stayed favoured. The figures are rev-vdW-DF2's. Its new cases are too few for a pass. Of 6 processes that grew the metal, it grew it in 3, but all of those are just old cases with one more dose. In 6 that grew an oxide or a nitride, it grew no metal, but nothing else either. For 7 precursors, its temperatures of decomposition were a mean 219 K from the published ones (42% of the absolute temperature; +162 K with its sign), or 120 K (23%; +40 K) if their carbon can become graphite, against 85 K for guessing their median. Many of the published ones are only upper bounds, and one is disputed. On the old cases, which are no test of the changes, it grew the metal in 19 of the 24 that did (RPBE in 4, and rev-vdW-DF2 in 2 if every adsorbate crowds every other), and wrongly in 3 of the 11 that didn't. It was off by 78 K (16%; +58 K) in 18 lowest reported temperatures of growth, against 47 K for guessing, and by 267 K (50%; +255 K) in 8 of decomposition, or 126 K (24%; +37 K) with graphite, against 86 K. Temperatures outside 50 to 650 °C count as those ends, and without graphite 9 of the 15 precursors didn't decompose below 650 °C. Most of the processes that grew the metal burn the ligands of Ru, Rh or Ir, and none confirms the model's growth from a chloride, or of a silicide or an aluminide. The model also missed our pass mark on published processes for Co, Cu, Ni, Pt, W and four nitrides, with no silicide or aluminide among them. They were listed beforehand, but the model was then changed after runs on closely related cycles, and a few weren't calculated. In rev-vdW-DF2 it grew the metal in 13 of 15 that did (7 if every adsorbate crowds every other, and 4 in RPBE), though two of those were only a Cu precursor's own decomposition. The count stayed at 13 until more of nitrogen's steps were added, which made it 14, but that came after these results had been seen, so the gain is no test. It grew the metal in just 2 of 12 more that had been set aside as poorer tests. It grew a conducting nitride in 2 of 10 that did, and only from 450 °C. Of 28 that gave an oxide, another nitride or nothing, it wrongly grew the conductor in 11 (4 with that crowding), and nothing in 14. With O₂ or O₃ as the only co-reactant, all 12 processes of Co, Cu, Ni and W really gave oxides, but it gave the metal in 7. It was off by a mean 122 K (23% of the absolute temperature; +89 K with its sign) in 11 lowest reported temperatures of growth, most of all on the nitrides, against 79 K for guessing their median. In 11 temperatures of decomposition, many only bounds and none on Cu or Ni, it was off by 264 K (51%; +264 K), or 135 K (26%; +84 K) with graphite, against 66 K. Those figures count as 650 °C the 2 that didn't grow below that, and the 7 that didn't decompose (1 with graphite)."], "members": [{"member": "Rh(C2H4)2Cp", "note": "No temperature can be given in rev-vdW-DF2, r²SCAN+rVV10, optB88-vdW and RPBE. The precursor's carbon has no sink in the model's main runs, so any that stays shuts the face, and limits the growth by assumption. A lack of deposition by the precursor alone, or a window's upper end, is therefore no sign that it's stable. In the other limit, if its carbon can also become graphite with no barrier, which may be too easy, the precursor alone first goes on depositing at 600 °C in rev-vdW-DF2."}, {"member": "Rh(CH2CHCH2)(CO)2", "note": "Any metal from the precursor by itself grows at this compound face's rates, though it would soon cover the face, so such growth may be false. The precursor's carbon has no sink in the model's main runs, so any that stays shuts the face, and limits the growth by assumption. A lack of deposition by the precursor alone, or a window's upper end, is therefore no sign that it's stable. In the other limit, if its carbon can also become graphite with no barrier, which may be too easy, the precursor alone first goes on depositing at 300 °C in rev-vdW-DF2.", "rev-vdW-DF2": 573.0, "r²SCAN+rVV10": 598.0, "optB88-vdW": 598.0, "RPBE": 498.0}, {"member": "Rh(CH2CHCH2)3", "note": "With shared crowding, 598 K. Any metal from the precursor by itself grows at this compound face's rates, though it would soon cover the face, so such growth may be false. As the precursor lands, a ligand already lets go of much of its hold on the metal, so its binding includes that, and its first barriers aren't those of the whole molecule. Whether a search finds such a form is partly chance, and can make similar precursors' binding differ by over 2 eV. The precursor's carbon has no sink in the model's main runs, so any that stays shuts the face, and limits the growth by assumption. A lack of deposition by the precursor alone, or a window's upper end, is therefore no sign that it's stable. In the other limit, if its carbon can also become graphite with no barrier, which may be too easy, the precursor alone first goes on depositing at 300 °C in rev-vdW-DF2.", "rev-vdW-DF2": 573.0, "r²SCAN+rVV10": 623.0, "optB88-vdW": 623.0, "RPBE": 598.0}, {"member": "Rh(Me-amd)(CO)2", "note": "Any metal from the precursor by itself grows at this compound face's rates, though it would soon cover the face, so such growth may be false. As the precursor lands, a ligand already lets go of much of its hold on the metal, so its binding includes that, and its first barriers aren't those of the whole molecule. Whether a search finds such a form is partly chance, and can make similar precursors' binding differ by over 2 eV. The precursor's carbon has no sink in the model's main runs, so any that stays shuts the face, and limits the growth by assumption. A lack of deposition by the precursor alone, or a window's upper end, is therefore no sign that it's stable.", "r²SCAN+rVV10": 473.0, "optB88-vdW": 423.0, "RPBE": 473.0}, {"member": "Rh(acac)(CO)2", "note": "No temperature can be given in r²SCAN+rVV10. Any metal from the precursor by itself grows at this compound face's rates, though it would soon cover the face, so such growth may be false. As the precursor lands, a ligand already lets go of much of its hold on the metal, so its binding includes that, and its first barriers aren't those of the whole molecule. Whether a search finds such a form is partly chance, and can make similar precursors' binding differ by over 2 eV. The precursor's carbon has no sink in the model's main runs, so any that stays shuts the face, and limits the growth by assumption. A lack of deposition by the precursor alone, or a window's upper end, is therefore no sign that it's stable. In the other limit, if its carbon can also become graphite with no barrier, which may be too easy, the precursor alone first goes on depositing at 575 °C in rev-vdW-DF2. Near or below the simulated amounts of O*, DFT's layers rebuild the face or react, so their saturation is unsure, and a real face may go on reacting.", "rev-vdW-DF2": 848.0, "optB88-vdW": 898.0, "RPBE": 823.0}, {"member": "Rh(acac)3", "note": "No temperature can be given in r²SCAN+rVV10 and RPBE. With shared crowding, 748 K. Any metal from the precursor by itself grows at this compound face's rates, though it would soon cover the face, so such growth may be false. The precursor's carbon has no sink in the model's main runs, so any that stays shuts the face, and limits the growth by assumption. A lack of deposition by the precursor alone, or a window's upper end, is therefore no sign that it's stable.", "rev-vdW-DF2": 673.0, "optB88-vdW": 923.0}, {"member": "RhCl3", "note": "Any metal from the precursor by itself grows at this compound face's rates, though it would soon cover the face, so such growth may be false. In rev-vdW-DF2, if it is as volatile as RhI3, RhCl3's dose is over 10,000 times its vapour pressure at 50 to 575 °C, so it would probably just condense there. The model doesn't let it, so any growth there may be false. Near or below the simulated amounts of Cl*, DFT's layers rebuild the face or react, so their saturation is unsure, and a real face may go on reacting.", "rev-vdW-DF2": 423.0, "r²SCAN+rVV10": 498.0, "optB88-vdW": 423.0, "RPBE": 348.0}, {"member": "RhCp(CO)2", "note": "No temperature can be given in rev-vdW-DF2, r²SCAN+rVV10, optB88-vdW and RPBE. The precursor's carbon has no sink in the model's main runs, so any that stays shuts the face, and limits the growth by assumption. A lack of deposition by the precursor alone, or a window's upper end, is therefore no sign that it's stable. In the other limit, if its carbon can also become graphite with no barrier, which may be too easy, the precursor alone first goes on depositing at 625 °C in rev-vdW-DF2."}, {"member": "RhF6", "note": "None up to 923 K in rev-vdW-DF2, r²SCAN+rVV10, optB88-vdW and RPBE. Near or below the simulated amounts of F*, DFT's layers rebuild the face or react, so their saturation is unsure, and a real face may go on reacting."}, {"member": "RhH(PF3)4", "note": "None up to 923 K in RPBE. Any metal from the precursor by itself grows at this compound face's rates, though it would soon cover the face, so such growth may be false.", "rev-vdW-DF2": 848.0, "r²SCAN+rVV10": 848.0, "optB88-vdW": 773.0}, {"member": "[RhCl(CO)2]2", "note": "Any metal from the precursor by itself grows at this compound face's rates, though it would soon cover the face, so such growth may be false. The precursor's carbon has no sink in the model's main runs, so any that stays shuts the face, and limits the growth by assumption. A lack of deposition by the precursor alone, or a window's upper end, is therefore no sign that it's stable. RhCl3 (which is assumed to be as volatile as RhI3) leaves as fast as its vapour pressure in the model allows at 550 to 625 °C in r²SCAN+rVV10. That rate is an upper bound, and the pressure can be several powers of ten off, so any etching, onset or end of growth there is unsure. Near or below the simulated amounts of Cl*, DFT's layers rebuild the face or react, so their saturation is unsure, and a real face may go on reacting.", "rev-vdW-DF2": 598.0, "r²SCAN+rVV10": 648.0, "optB88-vdW": 623.0, "RPBE": 648.0}, {"member": "[RhCl(PF3)2]2", "note": "Any metal from the precursor by itself grows at this compound face's rates, though it would soon cover the face, so such growth may be false. Near or below the simulated amounts of Cl*, DFT's layers rebuild the face or react, so their saturation is unsure, and a real face may go on reacting.", "rev-vdW-DF2": 648.0, "r²SCAN+rVV10": 723.0, "optB88-vdW": 673.0, "RPBE": 748.0}]}, {"quantity": "the lowest temperature at which one dose of the precursor by itself leaves a C atom a nm² in broken ligands, in K", "methods_and_checks": ["Our own mean-field simulations of thermal ALD on one face of the film, every 25 °C from 50 to 650 °C, with rate constants from plane-wave DFT: rev-vdW-DF2's structures and vibrations, and each functional's single points. The model has only the film's own surface and buries free carbon only where a quantity says so, so it can miss the decomposition that ends a real window. It assumes that by-products never return, so that an uphill cycle can run, that a dose of Si or B limits itself, and that just one layer of a compound film can react in a cycle, and mixes freely. It also assumes that H and a co-reactant's own species don't crowd the precursor's, though in DFT's layers they do. Many windows rest on that, so a note gives rev-vdW-DF2's value with shared crowding where it differs. Each cycle has its own list of steps, whose choice can change a carbon-bearing precursor's growth hundreds of times, and decide whether there is any. A full layer can jam, since a step's products need their whole size in it, which can give a false lack of growth. Growth counts as the film's where it's near its composition, the precursor doesn't go on depositing with its residues, and no one foreign solid stays favoured, with over one atom a nm² of its foreign elements on the face, through all the doses (in unlimited growth, the precursor's) of the last cycle, or of most of the last ones where they swing. One usually is after some dose, so a real film may be impure. Growth doesn't count as self-limited where a longer dose of the precursor, or of a co-reactant with Al or Zn, was found to raise the deposit steeply, to several layers. All four functionals put every checked deposition from a halide, a carbonyl or RuO4 too far uphill, by about half of its enthalpy's mean size, so a lack of growth, or etching, may be false even where they agree. This model missed our pass mark against published processes (70% of each outcome right, and temperatures within 50 K, better than guessing their median and 75% in order). So did an earlier version, whose cases guided its changes. It ran at its own doses, on flat faces, and is fitted to no case, but wasn't built blind to any. Growth counted, self-limited or not, at any temperature that the paper tried, unless one foreign solid stayed favoured. The figures are rev-vdW-DF2's. Its new cases are too few for a pass. Of 6 processes that grew the metal, it grew it in 3, but all of those are just old cases with one more dose. In 6 that grew an oxide or a nitride, it grew no metal, but nothing else either. For 7 precursors, its temperatures of decomposition were a mean 219 K from the published ones (42% of the absolute temperature; +162 K with its sign), or 120 K (23%; +40 K) if their carbon can become graphite, against 85 K for guessing their median. Many of the published ones are only upper bounds, and one is disputed. On the old cases, which are no test of the changes, it grew the metal in 19 of the 24 that did (RPBE in 4, and rev-vdW-DF2 in 2 if every adsorbate crowds every other), and wrongly in 3 of the 11 that didn't. It was off by 78 K (16%; +58 K) in 18 lowest reported temperatures of growth, against 47 K for guessing, and by 267 K (50%; +255 K) in 8 of decomposition, or 126 K (24%; +37 K) with graphite, against 86 K. Temperatures outside 50 to 650 °C count as those ends, and without graphite 9 of the 15 precursors didn't decompose below 650 °C. Most of the processes that grew the metal burn the ligands of Ru, Rh or Ir, and none confirms the model's growth from a chloride, or of a silicide or an aluminide. The model also missed our pass mark on published processes for Co, Cu, Ni, Pt, W and four nitrides, with no silicide or aluminide among them. They were listed beforehand, but the model was then changed after runs on closely related cycles, and a few weren't calculated. In rev-vdW-DF2 it grew the metal in 13 of 15 that did (7 if every adsorbate crowds every other, and 4 in RPBE), though two of those were only a Cu precursor's own decomposition. The count stayed at 13 until more of nitrogen's steps were added, which made it 14, but that came after these results had been seen, so the gain is no test. It grew the metal in just 2 of 12 more that had been set aside as poorer tests. It grew a conducting nitride in 2 of 10 that did, and only from 450 °C. Of 28 that gave an oxide, another nitride or nothing, it wrongly grew the conductor in 11 (4 with that crowding), and nothing in 14. With O₂ or O₃ as the only co-reactant, all 12 processes of Co, Cu, Ni and W really gave oxides, but it gave the metal in 7. It was off by a mean 122 K (23% of the absolute temperature; +89 K with its sign) in 11 lowest reported temperatures of growth, most of all on the nitrides, against 79 K for guessing their median. In 11 temperatures of decomposition, many only bounds and none on Cu or Ni, it was off by 264 K (51%; +264 K), or 135 K (26%; +84 K) with graphite, against 66 K. Those figures count as 650 °C the 2 that didn't grow below that, and the 7 that didn't decompose (1 with graphite)."], "members": [{"member": "Rh(C2H4)2Cp", "note": "None up to 923 K in RPBE. Perhaps lower in rev-vdW-DF2 and r²SCAN+rVV10. The precursor's carbon has no sink in the model's main runs, so any that stays shuts the face, and limits the growth by assumption. A lack of deposition by the precursor alone, or a window's upper end, is therefore no sign that it's stable. In the other limit, if its carbon can also become graphite with no barrier, which may be too easy, the precursor alone first goes on depositing at 600 °C in rev-vdW-DF2.", "rev-vdW-DF2": 323.0, "r²SCAN+rVV10": 323.0, "optB88-vdW": 573.0}, {"member": "Rh(CH2CHCH2)(CO)2", "note": "Perhaps lower in optB88-vdW. With shared crowding, 498 K. Any metal from the precursor by itself grows at this compound face's rates, though it would soon cover the face, so such growth may be false. The precursor's carbon has no sink in the model's main runs, so any that stays shuts the face, and limits the growth by assumption. A lack of deposition by the precursor alone, or a window's upper end, is therefore no sign that it's stable. In the other limit, if its carbon can also become graphite with no barrier, which may be too easy, the precursor alone first goes on depositing at 300 °C in rev-vdW-DF2.", "rev-vdW-DF2": 348.0, "optB88-vdW": 323.0}, {"member": "Rh(CH2CHCH2)3", "note": "Perhaps lower in rev-vdW-DF2, r²SCAN+rVV10 and optB88-vdW. Any metal from the precursor by itself grows at this compound face's rates, though it would soon cover the face, so such growth may be false. As the precursor lands, a ligand already lets go of much of its hold on the metal, so its binding includes that, and its first barriers aren't those of the whole molecule. Whether a search finds such a form is partly chance, and can make similar precursors' binding differ by over 2 eV. The precursor's carbon has no sink in the model's main runs, so any that stays shuts the face, and limits the growth by assumption. A lack of deposition by the precursor alone, or a window's upper end, is therefore no sign that it's stable. In the other limit, if its carbon can also become graphite with no barrier, which may be too easy, the precursor alone first goes on depositing at 300 °C in rev-vdW-DF2.", "rev-vdW-DF2": 323.0, "r²SCAN+rVV10": 323.0, "optB88-vdW": 323.0, "RPBE": 398.0}, {"member": "Rh(Me-amd)(CO)2", "note": "Perhaps lower in rev-vdW-DF2, r²SCAN+rVV10, optB88-vdW and RPBE. With shared crowding, 423 K. Any metal from the precursor by itself grows at this compound face's rates, though it would soon cover the face, so such growth may be false. As the precursor lands, a ligand already lets go of much of its hold on the metal, so its binding includes that, and its first barriers aren't those of the whole molecule. Whether a search finds such a form is partly chance, and can make similar precursors' binding differ by over 2 eV. The precursor's carbon has no sink in the model's main runs, so any that stays shuts the face, and limits the growth by assumption. A lack of deposition by the precursor alone, or a window's upper end, is therefore no sign that it's stable.", "rev-vdW-DF2": 323.0, "r²SCAN+rVV10": 323.0, "optB88-vdW": 323.0, "RPBE": 323.0}, {"member": "Rh(acac)(CO)2", "note": "Perhaps lower in rev-vdW-DF2, r²SCAN+rVV10, optB88-vdW and RPBE. Any metal from the precursor by itself grows at this compound face's rates, though it would soon cover the face, so such growth may be false. As the precursor lands, a ligand already lets go of much of its hold on the metal, so its binding includes that, and its first barriers aren't those of the whole molecule. Whether a search finds such a form is partly chance, and can make similar precursors' binding differ by over 2 eV. The precursor's carbon has no sink in the model's main runs, so any that stays shuts the face, and limits the growth by assumption. A lack of deposition by the precursor alone, or a window's upper end, is therefore no sign that it's stable. In the other limit, if its carbon can also become graphite with no barrier, which may be too easy, the precursor alone first goes on depositing at 575 °C in rev-vdW-DF2. Near or below the simulated amounts of O*, DFT's layers rebuild the face or react, so their saturation is unsure, and a real face may go on reacting.", "rev-vdW-DF2": 323.0, "r²SCAN+rVV10": 323.0, "optB88-vdW": 323.0, "RPBE": 323.0}, {"member": "Rh(acac)3", "note": "None up to 923 K in RPBE. Perhaps lower in rev-vdW-DF2, r²SCAN+rVV10 and optB88-vdW. Any metal from the precursor by itself grows at this compound face's rates, though it would soon cover the face, so such growth may be false. The precursor's carbon has no sink in the model's main runs, so any that stays shuts the face, and limits the growth by assumption. A lack of deposition by the precursor alone, or a window's upper end, is therefore no sign that it's stable.", "rev-vdW-DF2": 323.0, "r²SCAN+rVV10": 323.0, "optB88-vdW": 323.0}, {"member": "RhCp(CO)2", "note": "Perhaps lower in rev-vdW-DF2, r²SCAN+rVV10 and optB88-vdW. With shared crowding, 548 K. The precursor's carbon has no sink in the model's main runs, so any that stays shuts the face, and limits the growth by assumption. A lack of deposition by the precursor alone, or a window's upper end, is therefore no sign that it's stable. In the other limit, if its carbon can also become graphite with no barrier, which may be too easy, the precursor alone first goes on depositing at 625 °C in rev-vdW-DF2.", "rev-vdW-DF2": 323.0, "r²SCAN+rVV10": 323.0, "optB88-vdW": 323.0, "RPBE": 748.0}, {"member": "[RhCl(CO)2]2", "note": "None up to 923 K in rev-vdW-DF2, r²SCAN+rVV10, optB88-vdW and RPBE. Any metal from the precursor by itself grows at this compound face's rates, though it would soon cover the face, so such growth may be false. The precursor's carbon has no sink in the model's main runs, so any that stays shuts the face, and limits the growth by assumption. A lack of deposition by the precursor alone, or a window's upper end, is therefore no sign that it's stable. RhCl3 (which is assumed to be as volatile as RhI3) leaves as fast as its vapour pressure in the model allows at 550 to 625 °C in r²SCAN+rVV10. That rate is an upper bound, and the pressure can be several powers of ten off, so any etching, onset or end of growth there is unsure. Near or below the simulated amounts of Cl*, DFT's layers rebuild the face or react, so their saturation is unsure, and a real face may go on reacting."}]}, {"quantity": "the lowest temperature at which the precursor by itself goes on depositing if its carbon can also become graphite with no barrier, in K", "methods_and_checks": ["Our own mean-field simulations of thermal ALD on one face of the film, every 25 °C from 50 to 650 °C, with rate constants from plane-wave DFT: rev-vdW-DF2's structures and vibrations, and each functional's single points. The model has only the film's own surface and buries free carbon only where a quantity says so, so it can miss the decomposition that ends a real window. It assumes that by-products never return, so that an uphill cycle can run, that a dose of Si or B limits itself, and that just one layer of a compound film can react in a cycle, and mixes freely. It also assumes that H and a co-reactant's own species don't crowd the precursor's, though in DFT's layers they do. Many windows rest on that, so a note gives rev-vdW-DF2's value with shared crowding where it differs. Each cycle has its own list of steps, whose choice can change a carbon-bearing precursor's growth hundreds of times, and decide whether there is any. A full layer can jam, since a step's products need their whole size in it, which can give a false lack of growth. Growth counts as the film's where it's near its composition, the precursor doesn't go on depositing with its residues, and no one foreign solid stays favoured, with over one atom a nm² of its foreign elements on the face, through all the doses (in unlimited growth, the precursor's) of the last cycle, or of most of the last ones where they swing. One usually is after some dose, so a real film may be impure. Growth doesn't count as self-limited where a longer dose of the precursor, or of a co-reactant with Al or Zn, was found to raise the deposit steeply, to several layers. All four functionals put every checked deposition from a halide, a carbonyl or RuO4 too far uphill, by about half of its enthalpy's mean size, so a lack of growth, or etching, may be false even where they agree. This model missed our pass mark against published processes (70% of each outcome right, and temperatures within 50 K, better than guessing their median and 75% in order). So did an earlier version, whose cases guided its changes. It ran at its own doses, on flat faces, and is fitted to no case, but wasn't built blind to any. Growth counted, self-limited or not, at any temperature that the paper tried, unless one foreign solid stayed favoured. The figures are rev-vdW-DF2's. Its new cases are too few for a pass. Of 6 processes that grew the metal, it grew it in 3, but all of those are just old cases with one more dose. In 6 that grew an oxide or a nitride, it grew no metal, but nothing else either. For 7 precursors, its temperatures of decomposition were a mean 219 K from the published ones (42% of the absolute temperature; +162 K with its sign), or 120 K (23%; +40 K) if their carbon can become graphite, against 85 K for guessing their median. Many of the published ones are only upper bounds, and one is disputed. On the old cases, which are no test of the changes, it grew the metal in 19 of the 24 that did (RPBE in 4, and rev-vdW-DF2 in 2 if every adsorbate crowds every other), and wrongly in 3 of the 11 that didn't. It was off by 78 K (16%; +58 K) in 18 lowest reported temperatures of growth, against 47 K for guessing, and by 267 K (50%; +255 K) in 8 of decomposition, or 126 K (24%; +37 K) with graphite, against 86 K. Temperatures outside 50 to 650 °C count as those ends, and without graphite 9 of the 15 precursors didn't decompose below 650 °C. Most of the processes that grew the metal burn the ligands of Ru, Rh or Ir, and none confirms the model's growth from a chloride, or of a silicide or an aluminide. The model also missed our pass mark on published processes for Co, Cu, Ni, Pt, W and four nitrides, with no silicide or aluminide among them. They were listed beforehand, but the model was then changed after runs on closely related cycles, and a few weren't calculated. In rev-vdW-DF2 it grew the metal in 13 of 15 that did (7 if every adsorbate crowds every other, and 4 in RPBE), though two of those were only a Cu precursor's own decomposition. The count stayed at 13 until more of nitrogen's steps were added, which made it 14, but that came after these results had been seen, so the gain is no test. It grew the metal in just 2 of 12 more that had been set aside as poorer tests. It grew a conducting nitride in 2 of 10 that did, and only from 450 °C. Of 28 that gave an oxide, another nitride or nothing, it wrongly grew the conductor in 11 (4 with that crowding), and nothing in 14. With O₂ or O₃ as the only co-reactant, all 12 processes of Co, Cu, Ni and W really gave oxides, but it gave the metal in 7. It was off by a mean 122 K (23% of the absolute temperature; +89 K with its sign) in 11 lowest reported temperatures of growth, most of all on the nitrides, against 79 K for guessing their median. In 11 temperatures of decomposition, many only bounds and none on Cu or Ni, it was off by 264 K (51%; +264 K), or 135 K (26%; +84 K) with graphite, against 66 K. Those figures count as 650 °C the 2 that didn't grow below that, and the 7 that didn't decompose (1 with graphite)."], "members": [{"member": "Rh(C2H4)2Cp", "note": "No temperature can be given in RPBE. The precursor's carbon has no sink in the model's main runs, so any that stays shuts the face, and limits the growth by assumption. A lack of deposition by the precursor alone, or a window's upper end, is therefore no sign that it's stable. In the other limit, if its carbon can also become graphite with no barrier, which may be too easy, the precursor alone first goes on depositing at 600 °C in rev-vdW-DF2.", "rev-vdW-DF2": 873.0, "r²SCAN+rVV10": 923.0, "optB88-vdW": 873.0}, {"member": "Rh(CH2CHCH2)(CO)2", "note": "Any metal from the precursor by itself grows at this compound face's rates, though it would soon cover the face, so such growth may be false. The precursor's carbon has no sink in the model's main runs, so any that stays shuts the face, and limits the growth by assumption. A lack of deposition by the precursor alone, or a window's upper end, is therefore no sign that it's stable. In the other limit, if its carbon can also become graphite with no barrier, which may be too easy, the precursor alone first goes on depositing at 300 °C in rev-vdW-DF2.", "rev-vdW-DF2": 573.0, "r²SCAN+rVV10": 598.0, "optB88-vdW": 598.0, "RPBE": 498.0}, {"member": "Rh(CH2CHCH2)3", "note": "With shared crowding, 598 K. Any metal from the precursor by itself grows at this compound face's rates, though it would soon cover the face, so such growth may be false. As the precursor lands, a ligand already lets go of much of its hold on the metal, so its binding includes that, and its first barriers aren't those of the whole molecule. Whether a search finds such a form is partly chance, and can make similar precursors' binding differ by over 2 eV. The precursor's carbon has no sink in the model's main runs, so any that stays shuts the face, and limits the growth by assumption. A lack of deposition by the precursor alone, or a window's upper end, is therefore no sign that it's stable. In the other limit, if its carbon can also become graphite with no barrier, which may be too easy, the precursor alone first goes on depositing at 300 °C in rev-vdW-DF2.", "rev-vdW-DF2": 573.0, "r²SCAN+rVV10": 623.0, "optB88-vdW": 598.0, "RPBE": 573.0}, {"member": "Rh(Me-amd)(CO)2", "note": "Any metal from the precursor by itself grows at this compound face's rates, though it would soon cover the face, so such growth may be false. As the precursor lands, a ligand already lets go of much of its hold on the metal, so its binding includes that, and its first barriers aren't those of the whole molecule. Whether a search finds such a form is partly chance, and can make similar precursors' binding differ by over 2 eV. The precursor's carbon has no sink in the model's main runs, so any that stays shuts the face, and limits the growth by assumption. A lack of deposition by the precursor alone, or a window's upper end, is therefore no sign that it's stable.", "r²SCAN+rVV10": 473.0, "optB88-vdW": 423.0, "RPBE": 473.0}, {"member": "Rh(acac)(CO)2", "note": "No temperature can be given in r²SCAN+rVV10 and optB88-vdW. With shared crowding, 748 K. Any metal from the precursor by itself grows at this compound face's rates, though it would soon cover the face, so such growth may be false. As the precursor lands, a ligand already lets go of much of its hold on the metal, so its binding includes that, and its first barriers aren't those of the whole molecule. Whether a search finds such a form is partly chance, and can make similar precursors' binding differ by over 2 eV. The precursor's carbon has no sink in the model's main runs, so any that stays shuts the face, and limits the growth by assumption. A lack of deposition by the precursor alone, or a window's upper end, is therefore no sign that it's stable. In the other limit, if its carbon can also become graphite with no barrier, which may be too easy, the precursor alone first goes on depositing at 575 °C in rev-vdW-DF2. Near or below the simulated amounts of O*, DFT's layers rebuild the face or react, so their saturation is unsure, and a real face may go on reacting.", "rev-vdW-DF2": 848.0, "RPBE": 773.0}, {"member": "Rh(acac)3", "note": "No temperature can be given in RPBE. Any metal from the precursor by itself grows at this compound face's rates, though it would soon cover the face, so such growth may be false. The precursor's carbon has no sink in the model's main runs, so any that stays shuts the face, and limits the growth by assumption. A lack of deposition by the precursor alone, or a window's upper end, is therefore no sign that it's stable.", "rev-vdW-DF2": 648.0, "r²SCAN+rVV10": 923.0, "optB88-vdW": 923.0}, {"member": "RhCp(CO)2", "note": "The precursor's carbon has no sink in the model's main runs, so any that stays shuts the face, and limits the growth by assumption. A lack of deposition by the precursor alone, or a window's upper end, is therefore no sign that it's stable. In the other limit, if its carbon can also become graphite with no barrier, which may be too easy, the precursor alone first goes on depositing at 625 °C in rev-vdW-DF2.", "rev-vdW-DF2": 898.0, "r²SCAN+rVV10": 923.0, "optB88-vdW": 873.0, "RPBE": 898.0}, {"member": "[RhCl(CO)2]2", "note": "Any metal from the precursor by itself grows at this compound face's rates, though it would soon cover the face, so such growth may be false. The precursor's carbon has no sink in the model's main runs, so any that stays shuts the face, and limits the growth by assumption. A lack of deposition by the precursor alone, or a window's upper end, is therefore no sign that it's stable. RhCl3 (which is assumed to be as volatile as RhI3) leaves as fast as its vapour pressure in the model allows at 550 to 625 °C in r²SCAN+rVV10. That rate is an upper bound, and the pressure can be several powers of ten off, so any etching, onset or end of growth there is unsure. Near or below the simulated amounts of Cl*, DFT's layers rebuild the face or react, so their saturation is unsure, and a real face may go on reacting.", "rev-vdW-DF2": 598.0, "r²SCAN+rVV10": 648.0, "optB88-vdW": 623.0, "RPBE": 648.0}]}, {"quantity": "the width of the film's window of self-limited growth up to 400 °C, in K (25 for each temperature in it)"}]}